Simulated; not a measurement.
{"formula": "YNi2In2", "space_group": "P4/nmm", "property": "plasma frequency and Fermi velocity", "method": {"name": "r²SCAN", "program": "The DFT code and BoltzTraP2 26.3.1", "known_error": "In our tests on 28 metals, its plasma frequencies missed the measured ones by 13% in the median and were mostly too high, most of all in the magnets Fe and FeSn, at 1.7 and 2.6 times the measured."}, "notes": ["BoltzTraP2 interpolated the bands from 660 irreducible k-points. The sums over the Fermi surface are at 300 K, without spin–orbit coupling. The plasma frequency is Drude's, unscreened. All electrons are taken to have one mean free path λ, which isn't calculated. Correlations that make electrons heavier are left out."], "values": {"plasma_frequency_eV": 4.7, "rms_fermi_velocity_1e5_m_per_s": 4.91, "resistivity_times_mean_free_path_1e-16_ohm_m2": 11.4, "lowest_plasma_frequency_eV": 3.71, "highest_plasma_frequency_eV": 5.12, "resistivity_times_mean_free_path_along_best_axis_1e-16_ohm_m2": 9.31, "resistivity_times_mean_free_path_along_worst_axis_1e-16_ohm_m2": 20.9}, "structure": {"origin_choice": 2, "cell": {"a": 4.411, "c": 9.913}, "sites": [["Y", "2c", 0.25, 0.25, 0.2334], ["Ni", "2a", 0.75, 0.25, 0], ["Ni", "2c", 0.25, 0.25, 0.6309], ["In", "2b", 0.75, 0.25, 0.5], ["In", "2c", 0.25, 0.25, 0.8777]], "relaxed_in": "r²SCAN", "starting_structure": "a guess, made by putting other elements into a known structure and scaling its cell"}, "ground_state": {"method": "r²SCAN", "program": "dft", "energy_above_hull_meV_per_atom": 129, "magnetic_order": "none"}, "notes_on_the_results": {"notes": ["The plasma frequency is 5.12 eV in the ab plane and 3.71 along c, with a root mean square of 4.70. On their own k-mesh, these sums have 0.67 states per eV and atom at the Fermi level.", "The resistivity times λ is 9.31 × 10⁻¹⁶ Ω m² in the ab plane and 20.9 along c, with a harmonic mean of 11.4."]}, "run_times": {"this_property": ["r²SCAN single point with band energies (10 atoms, 256 k-points, bands at 50 k-points): 19 s on 4 vCPUs (AMD EPYC).", "r²SCAN single point with band energies, 6 runs (10 atoms, 256 k-points): from 9 s (bands at 126 k-points) to 21 s (bands at 320 k-points) on 16 vCPUs, summing to 96 s.", "BoltzTraP2, band interpolation and Boltzmann transport, 4 runs (10 atoms, 9 bands): from 4 s (50 irreducible k-points) to 7 s (660 irreducible k-points) on 4 vCPUs (Intel Xeon), summing to 21 s.", "Together these used 28 vCPU-minutes."]}}